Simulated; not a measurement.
{"formula": "EuLuSi4N7", "space_group": "P6_3mc", "property": "Bader charges", "method": {"name": "r²SCAN, with Bader's analysis of the density", "program": "our DFT code", "known_error": "In our tests on over 100 crystals, our DFT code's and VASP's mean charges of an element differed by 0.01 e in the median, and by about 0.3 e at most, in perchlorates, where our DFT code's match a calculation with all the electrons."}, "notes": ["Sites are numbered by element in the order of the structure's list, and are given only where an element's atoms differ by 0.05 e or more.", "A Bader charge is not an oxidation state: in a salt it's usually smaller, and in an alloy it also counts how the atoms share the space.", "Our own script averages the atoms' charges, and gives any maximum of the density on a bond between two like atoms of a non-metal or metalloid to those atoms.", "The remaining notes are on the crystal's structure and ground state.", "r²SCAN can make the volume of a compound of divalent Eu 5% too small.", "r²SCAN puts europium's filled 4f states too high, so the real gap may be much wider than r²SCAN's.", "r²SCAN can choose the wrong magnetic order, or give one to a crystal that really has none."], "caution": "The crystal's structure or ground state is in some doubt; see the notes after the results.", "structure": {"cell": {"a": 5.968, "c": 9.724}, "sites": [["Eu", "2b", "1/3", "2/3", 0], ["Lu", "2b", "1/3", "2/3", 0.3694], ["Si", "2a", 0, 0, 0.4442], ["Si", "6c", 0.1735, 0.8265, 0.6788], ["N", "2a", 0, 0, 0.2533], ["N", "6c", 0.1544, 0.8456, 0.5041], ["N", "6c", 0.4899, 0.5101, 0.732]], "relaxed_in": "r²SCAN", "starting_structure": "a guess, made by putting other elements into another crystal's structure, and relaxing or resizing it with learned potentials"}, "values": {"mean_charges_e": {"Eu": 1.53, "Lu": 2.13, "Si": 3.15, "N": -2.32}, "charges_of_unlike_sites_e": {"N1": -2.4, "N2": -2.31, "N3": -2.31}, "mean_basin_volumes_Å3": {"Eu": 18.5, "Lu": 11.5, "Si": 3.3, "N": 15.2}}, "ground_state": {"method": "r²SCAN", "program": "our DFT code", "energy_above_hull_meV_per_atom": 0, "magnetic_order": "ferromagnetic", "kind_of_order_is_decided_in_this_method": false}, "notes_on_the_results": {"notes": ["The remaining notes are on the crystal's structure and ground state.", "The magnetic order is undecided, since the lowest states are too close to rank with confidence.", "The gap depends on the order: in r²SCAN and on the same k-points, another state, with opposed spins and no net moment, has a gap that is 0.11 eV wider."]}, "run_times": {"this_property": ["Our DFT code, r²SCAN single point with Bader charges (26 atoms, 196 k-points, spin-polarised): 76 s on 16 vCPUs (Intel Xeon)."]}}